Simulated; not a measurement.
{"formula": "GeSbTe3", "space_group": "R-3", "property": "effective masses", "method": {"name": "r²SCAN+rVV10 without spin–orbit coupling or phonons, as the bare bands' conductivity masses, averaged over each edge's carriers at 300 K", "program": "The DFT code and BoltzTraP2 26.3.1", "known_error": "In our tests against HSE06 with spin–orbit coupling, r²SCAN's mean masses were 8% off for the electrons of 12 semiconductors and 13% off for the holes of nine, which were mostly too light."}, "notes": ["A carrier's mass is the harmonic mean over directions.", "The distance to the next band is the least at one k-point, among the states within 0.1 eV of the edge.", "Spin–orbit coupling on its heavy atoms can change the masses markedly.", "Coordinates of k are in the reciprocal axes of the conventional cell.", "The remaining notes are on the crystal's structure and ground state.", "The ground state's two gaps alone don't show whether spin–orbit coupling has inverted the bands.", "Without spin–orbit coupling, a narrow gap in r²SCAN+rVV10 of a compound of Sb, Te, Hg or Tl can be too wide as well as too narrow.", "With spin–orbit coupling a gap in r²SCAN+rVV10 is usually too narrow, unless the bands are inverted, so it needn't be nearer the real one than the gap without."], "caution": "Some of these results are doubtful; see the notes after them.", "values": {"electron_mass_mₑ": 0.12, "electron_masses_by_direction_mₑ": {"in the ab plane": 0.1, "along c": 0.24}, "electron_density_of_states_mass_mₑ": 0.12, "effective_density_of_conduction_states_at_300_K_per_cm3": 1.1e+18, "conduction_bottom_at": "zone-boundary point k = (0, 0, 1.5)", "distance_to_the_next_conduction_band_eV": 0.81, "hole_mass_mₑ": 0.45, "hole_masses_by_direction_mₑ": {"in the ab plane": 0.49, "along c": 0.39}, "hole_density_of_states_mass_mₑ": 1.8, "effective_density_of_valence_states_at_300_K_per_cm3": 6.3e+19, "valence_top_at": "near k = (0.12, −0.06, 1.39)", "distance_to_the_next_valence_band_eV": 0.92}, "structure": {"cell": {"a": 7.269, "c": 21.449}, "sites": [["Ge", "6c", 0, 0, 0.056], ["Sb", "6c", 0, 0, 0.3337], ["Te", "18f", 0.0024, 0.3421, 0.9079]], "relaxed_in": "r²SCAN+rVV10", "starting_structure": "a guess, made by putting other elements into another crystal's structure, and relaxing or resizing it with learned potentials"}, "ground_state": {"method": "r²SCAN+rVV10", "program": "dft", "energy_above_hull_meV_per_atom": 0, "magnetic_order": "none"}, "notes_on_the_results": {"notes": ["Spin–orbit coupling may invert these bands, which would make these masses false.", "The remaining notes are on the crystal's structure and ground state.", "An estimate puts this formula's other structure higher. It rests on a stored DFT result in the DFT code's r²SCAN+D4, shifted by a fit to the scale of the DFT code's r²SCAN+rVV10. Only the shift depends on a structure that a learned potential relaxed."]}, "run_times": {"this_property": ["r²SCAN+rVV10 single point with band energies, 6 runs (10 atoms, 81 k-points): from 12 s (bands at 35 k-points) to 41 s (bands at 264 k-points) on 16 vCPUs, summing to 2.3 min.", "r²SCAN+rVV10 single point with band energies (10 atoms, 81 k-points, bands at 1 k-point): 24 s on 4 vCPUs (AMD EPYC).", "BoltzTraP2, band interpolation and Boltzmann transport (10 atoms, 2 bands, 772 irreducible k-points): 34 s on 4 vCPUs (AMD EPYC).", "Together these used 40 vCPU-minutes."]}}